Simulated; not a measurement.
{"material": "F-43m InAs(110) on Fm-3m CsH(100)", "family": "junctions of semiconductors and insulators", "design": {"substrate": "CsH", "film": "InAs", "fit": 1}, "method": "One abrupt interface between two stoichiometric slabs in vacuum, at 0 K, with the film strained to the substrate. Indices are on the axes of each space group's standard setting. Each crystal was relaxed beforehand in r²SCAN+rVV10 in VASP. The learned potential PET-MAD ranked its faces and endings, and with D3 chose the arrangement, and but for magnetic metals and some other magnets set the film's thinning and inner displacements and each slab's far face, which DFT holds as they are. r²SCAN+rVV10 in our DFT code (PAW, 480 eV, dipole correction) relaxed up to 6 Å on each side of the interface, and the same atoms of each slab alone, for up to three pairs of endings. The values are those of the pair with the highest work of separation less the cost of its two cuts, which is the potential's less what the bare slabs gain in DFT. Band edges are those of the unstrained bulk crystals in HSE06, plus any spin–orbit shift from r²SCAN in VASP, lined up by the atoms' potentials in each slab's middle, and followed to the interface along any field there.", "check_against_measurements": {"summary": "The valence offsets were compared with published measurements on 103 pairs, whatever face was measured, and the conduction offsets on 40, many of them derived from measured gaps. They were 0.91 and 0.93 eV off (root mean square). Half of the valence offsets were within 0.38 eV, but 19 missed by over 1 eV, and the worst by 3.9 eV. Sorted afterwards, those with a face that is said to be made neutral by a partly filled plane, or with a warning of a field, did no better than predicting no change, and those with a gap of over 6 eV were about 1.2 eV off. The work and the dipole are unchecked. About a fifth of the library was added after this comparison: most of its magnets, ordered alloys and semimetals, every crystal of over 24 atoms, and those with Pr, Nd or a noble gas.", "properties": {"valence offset": {"bar": "missed, with a mean error in a change of 0.92 eV, against a bar of 0.35 and 1.76 for predicting no change", "least_change_taken_as_resolved": "0.95 eV"}, "conduction offset": {"bar": "missed, with a mean error in a change of 0.70 eV, against a bar of 0.35 and 1.42 for predicting no change", "least_change_taken_as_resolved": "0.95 eV"}}}, "known_limit": "Our DFT code often warns that a k-mesh, which is shifted off Γ, lacks the crystal's symmetry. For 107 bulk crystals with that warning, the HSE06 gaps were within 0.1 eV of VASP's. Its effect on the slabs is untested.", "warnings": ["Nothing tests how far the two crystals would react in time, or whether this interface could be grown. Other faces, endings or oxygen contents can give very different values."], "caution": "Some of these results are doubtful; see the notes after them.", "substrate": {"formula": "CsH", "space_group": "Fm-3m", "lattice_lengths_A": [6.315, 6.315, 6.315], "face": "(100)", "cells_in_the_ending": 1, "outer_planes_before_relaxing": "CsH, CsH at 3.2 Å", "on_the_relaxed_bare_face": "each element's outermost atom lies at a depth of 0.0 Å for Cs and 0.1 Å for H", "hse06_gap_eV": 3.22, "r2scan_rvv10_gap_without_spin_orbit_coupling_eV": 2.56, "spin_orbit_coupling_included": true, "bare_ionisation_energy_eV": 3.61, "bare_electron_affinity_eV": 0.39}, "film": {"formula": "InAs", "space_group": "F-43m", "lattice_lengths_A": [6.088, 6.088, 6.088], "face": "(110)", "cells_in_the_ending": 1, "outer_planes_before_relaxing": "InAs, InAs at 2.2 Å", "on_the_relaxed_bare_face": "each element's outermost atom lies at a depth of 0.0 Å for As and 0.8 Å for In", "note": "The lattice lengths are the unstrained crystal's, and the bare levels the strained film's.", "hse06_gap_eV": 0.29, "r2scan_rvv10_gap_without_spin_orbit_coupling_eV": 0.12, "spin_orbit_coupling_included": true, "bare_ionisation_energy_eV": 5.15, "bare_electron_affinity_eV": 4.86}, "fit": "3 cells of InAs(110) on 4 of CsH(100), with [001] along [001], in 79.8 Å² and 114 atoms; the film is strained by +3.7% and −2.2% in the plane and −1.0% along its normal", "values": {"valence_offset_eV": 0.36, "conduction_offset_eV": -2.57, "work_of_separation_J_per_m2": 0.46, "shortest_distance_across_A": 1.81, "interface_dipole_eV": 1.91, "alignment": "straddling (type I), with the lower conduction edge in InAs and the higher valence edge in InAs"}, "standard_errors": {}, "definitions": {"valence_offset_eV": "The film's valence edge less the substrate's.", "conduction_offset_eV": "The film's conduction edge less the substrate's.", "work_of_separation_J_per_m2": "The energy to part the interface into two relaxed slabs, with the film still strained.", "shortest_distance_across_A": "The shortest distance between an atom of the substrate and one of the film.", "interface_dipole_eV": "How far joining raises the film's levels against the substrate's, from where a common vacuum level puts them."}, "search": ["the learned potential PET-MAD, with D3's dispersion, relaxed 32 placings, and has a work of separation of 0.51 J/m² for this one", "CsH ends, before relaxing and in one cell of its face, in CsH, CsH at 3.2 Å", "InAs ends, before relaxing and in one cell of its face, in InAs, InAs at 2.2 Å"], "other_endings": [], "bonding": "shortest distance across 1.81 Å (In–H, the film's atom first); contacts within 1.17 times their covalent radii and 0.7 Å of both atoms' shortest: In–H 1.3 per nm² at 1.81 Å, As–Cs 6.3 per nm² at 3.62–3.99 Å, In–Cs 1.3 per nm² at 4.02 Å", "structure": {"cell_A": [[4.465, 4.465, 0.0], [-8.93, 8.93, 0.0], [0.0, 0.0, 56.0]], "symbols": "Cs H Cs H Cs H Cs H Cs H Cs H Cs H Cs H Cs H Cs H Cs H Cs H Cs H Cs H Cs H Cs H Cs H Cs H Cs H Cs H Cs H Cs H Cs H Cs H In As In As In As In As In As In As In As In As In As In As In As In As In As In As In As In As In As In As In As In As In As In As In As In As In As In As In As In As In As In As In As In As In As", "substrate_atoms": 48, "positions_from_the_learned_potential_A": [[-2.23, 6.7, 7.57], [-4.47, 8.92, 7.64], [-4.45, 4.47, 10.73], [-2.24, 6.7, 10.71], [-2.23, 6.7, 13.89], [-4.47, 4.47, 13.89], [-4.47, 4.47, 17.05], [-2.23, 6.7, 17.05], [-2.21, 6.72, 20.16], [-4.36, 4.42, 20.2], [-4.44, 4.67, 23.47], [-2.04, 6.81, 23.03], [-2.23, 11.16, 7.57], [-4.47, 13.39, 7.64], [-4.45, 8.94, 10.73], [-2.24, 11.16, 10.71], [-6.7, 6.7, 13.89], [-4.47, 8.93, 13.89], [-4.47, 8.93, 17.05], [-2.23, 11.16, 17.05], [-2.22, 11.14, 20.23], [-4.49, 8.93, 20.25], [-4.24, 8.86, 23.64], [-6.59, 6.68, 23.19], [-6.7, 11.16, 7.57], [-0.01, 4.46, 7.64], [-8.92, 8.94, 10.73], [2.22, 2.23, 10.71], [2.23, 2.23, 13.89], [0.0, 0.0, 13.89], [0.0, 0.0, 17.05], [2.23, 2.23, 17.05], [-6.59, 11.25, 20.27], [0.1, 0.13, 20.23], [-8.38, 9.03, 23.6], [2.43, 2.83, 23.18], [2.23, 6.7, 7.57], [-0.01, 8.92, 7.64], [0.01, 4.47, 10.73], [2.22, 6.7, 10.71], [-2.23, 2.23, 13.89], [0.0, 4.47, 13.89], [0.0, 4.47, 17.05], [2.23, 6.7, 17.05], [2.21, 6.59, 20.18], [-0.1, 4.39, 20.21], [-0.15, 4.59, 24.0], [1.09, 6.75, 25.3], [-8.51, 8.92, 47.68], [-0.13, 2.42, 48.43], [0.85, 3.4, 46.16], [-5.47, 11.96, 46.04], [-4.35, 13.09, 43.9], [-0.24, 2.32, 43.97], [0.84, 3.41, 41.81], [-5.48, 11.98, 41.81], [1.58, 7.13, 39.68], [-0.27, 2.3, 39.68], [0.84, 3.41, 37.55], [0.47, 6.02, 37.55], [-4.37, 13.08, 35.42], [-0.27, 2.3, 35.42], [0.84, 3.41, 33.29], [-5.48, 11.98, 33.29], [-4.35, 13.11, 31.23], [-0.26, 2.32, 31.14], [0.76, 3.43, 28.96], [-5.54, 11.94, 29.15], [-8.57, 8.89, 27.57], [-0.16, 2.34, 26.74], [-2.56, 2.97, 47.68], [-3.11, 5.39, 48.43], [-2.13, 6.37, 46.16], [0.48, 6.01, 46.04], [1.6, 7.14, 43.9], [-3.22, 5.3, 43.97], [-2.14, 6.38, 41.81], [0.47, 6.02, 41.81], [-1.4, 10.11, 39.68], [-3.25, 5.28, 39.68], [-2.14, 6.38, 37.55], [-2.5, 9.0, 37.55], [1.58, 7.13, 35.42], [-3.25, 5.28, 35.42], [-2.14, 6.38, 33.29], [0.47, 6.02, 33.29], [1.57, 7.12, 31.15], [-3.22, 5.28, 31.14], [-2.09, 6.33, 28.98], [0.52, 6.05, 28.97], [-2.77, 2.79, 26.93], [-3.09, 5.43, 26.7], [-5.54, 5.94, 47.68], [-6.08, 8.37, 48.43], [-5.11, 9.35, 46.16], [-2.5, 8.98, 46.04], [-1.38, 10.12, 43.9], [-6.2, 8.27, 43.97], [-5.12, 9.36, 41.81], [-2.5, 9.0, 41.81], [-4.37, 13.08, 39.68], [-6.22, 8.25, 39.68], [-5.12, 9.36, 37.55], [-5.48, 11.98, 37.55], [-1.4, 10.11, 35.42], [-6.22, 8.25, 35.42], [-5.12, 9.36, 33.29], [-2.5, 9.0, 33.29], [-1.36, 10.1, 31.21], [-6.2, 8.25, 31.15], [-5.09, 9.36, 28.99], [-2.48, 8.96, 29.07], [-5.51, 5.93, 27.47], [-6.16, 8.34, 26.77]], "relaxed_positions_A": [[-2.23, 6.7, 7.57], [-4.47, 8.92, 7.64], [-4.45, 4.47, 10.73], [-2.24, 6.7, 10.71], [-2.23, 6.7, 13.89], [-4.47, 4.47, 13.89], [-4.47, 4.47, 17.05], [-2.23, 6.7, 17.05], [-2.22, 6.74, 20.15], [-4.36, 4.43, 20.2], [-4.46, 4.64, 23.38], [-2.06, 6.77, 23.06], [-2.23, 11.16, 7.57], [-4.47, 13.39, 7.64], [-4.45, 8.94, 10.73], [-2.24, 11.16, 10.71], [-6.7, 6.7, 13.89], [-4.47, 8.93, 13.89], [-4.47, 8.93, 17.05], [-2.23, 11.16, 17.05], [-2.21, 11.16, 20.21], [-4.45, 8.94, 20.25], [-4.25, 8.92, 23.61], [-6.54, 6.71, 23.22], [-6.7, 11.16, 7.57], [-0.01, 4.46, 7.64], [-8.92, 8.94, 10.73], [2.22, 2.23, 10.71], [2.23, 2.23, 13.89], [0.0, 0.0, 13.89], [0.0, 0.0, 17.05], [2.23, 2.23, 17.05], [-6.58, 11.24, 20.25], [0.09, 0.12, 20.26], [-8.42, 8.99, 23.53], [2.42, 2.68, 23.21], [2.23, 6.7, 7.57], [-0.01, 8.92, 7.64], [0.01, 4.47, 10.73], [2.22, 6.7, 10.71], [-2.23, 2.23, 13.89], [0.0, 4.47, 13.89], [0.0, 4.47, 17.05], [2.23, 6.7, 17.05], [2.23, 6.63, 20.12], [-0.04, 4.43, 20.32], [-0.11, 4.53, 23.82], [1.06, 6.68, 25.35], [-8.52, 8.92, 47.68], [-0.14, 2.41, 48.43], [0.84, 3.39, 46.16], [-5.48, 11.96, 46.04], [-4.36, 13.09, 43.91], [-0.25, 2.32, 43.97], [0.83, 3.4, 41.81], [-5.49, 11.97, 41.81], [1.58, 7.12, 39.68], [-0.28, 2.3, 39.68], [0.83, 3.4, 37.55], [0.47, 6.02, 37.55], [-4.38, 13.08, 35.42], [-0.28, 2.3, 35.42], [0.83, 3.4, 33.29], [-5.49, 11.97, 33.29], [-4.36, 13.11, 31.22], [-0.27, 2.33, 31.14], [0.75, 3.44, 28.94], [-5.56, 11.96, 29.13], [-8.57, 8.91, 27.55], [-0.17, 2.37, 26.72], [-2.57, 2.96, 47.68], [-3.11, 5.39, 48.43], [-2.14, 6.37, 46.16], [0.47, 6.0, 46.04], [1.6, 7.14, 43.91], [-3.22, 5.29, 43.97], [-2.14, 6.38, 41.81], [0.47, 6.02, 41.81], [-1.4, 10.1, 39.68], [-3.25, 5.27, 39.68], [-2.14, 6.38, 37.55], [-2.51, 8.99, 37.55], [1.58, 7.12, 35.42], [-3.25, 5.27, 35.42], [-2.14, 6.38, 33.29], [0.47, 6.02, 33.29], [1.57, 7.12, 31.16], [-3.23, 5.28, 31.14], [-2.11, 6.32, 28.96], [0.5, 6.06, 28.98], [-2.78, 2.8, 26.94], [-3.1, 5.43, 26.69], [-5.54, 5.94, 47.68], [-6.09, 8.37, 48.43], [-5.11, 9.35, 46.16], [-2.5, 8.98, 46.04], [-1.38, 10.11, 43.91], [-6.2, 8.27, 43.97], [-5.12, 9.36, 41.81], [-2.51, 8.99, 41.81], [-4.38, 13.08, 39.68], [-6.23, 8.25, 39.68], [-5.12, 9.36, 37.55], [-5.49, 11.97, 37.55], [-1.4, 10.1, 35.42], [-6.23, 8.25, 35.42], [-5.12, 9.36, 33.29], [-2.51, 8.99, 33.29], [-1.38, 10.11, 31.19], [-6.21, 8.26, 31.14], [-5.1, 9.37, 28.98], [-2.5, 8.96, 29.06], [-5.52, 5.94, 27.44], [-6.16, 8.36, 26.75]], "largest_force_eV_per_A": 0.037}, "notes_on_the_results": {"warnings": ["r²SCAN all but closes InAs's gap, so its edges are less sure.", "The joined cell has rearranged, moving an atom of H in CsH by 2.3 Å, and another search could end elsewhere.", "The crystals have begun to react or mix, and the values include that. These atoms have lost at least half of their shortest bonds to their own crystal, and are bonded to the other: 1 H of CsH (from Cs to In)."]}, "run_times": ["structure search with the learned potential PET-MAD and D3 (114 atoms): 177 s on 16 vCPUs (AMD EPYC).", "r²SCAN+rVV10 potentials and edges of a bulk crystal in our DFT code, 2 runs (2 atoms): 3 to 4 s each on 16 vCPUs (AMD EPYC).", "HSE06 band edges of a bulk crystal in our DFT code, 2 runs (2 atoms): 4 to 6 s each on 16 vCPUs (AMD EPYC).", "r²SCAN+rVV10 relaxation of a slab in our DFT code, 3 runs (48 to 114 atoms): 34 to 514 s each on 16 vCPUs (Intel Xeon).", "r²SCAN+rVV10 single point of a slab in our DFT code, 3 runs (48 to 114 atoms): 24 to 120 s each on 16 vCPUs (Intel Xeon)."]}